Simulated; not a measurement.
{"reaction": "ScCl3 + SiH2 → Sc(SiH2Cl)Cl2", "what": "Insertion in the gas: SiH2 inserts into the Sc–Cl bond.", "about": "One reaction of two uncharged molecules in the gas. The first is a precursor for atomic layer or chemical vapour deposition, a fragment of one or the product of its earlier exchanges, and the other a co-reactant, etchant, by-product or radical that it may meet. Such reactions run where doses overlap, and are only analogues of those on a surface. The reaction was listed by rule, so the same pair may react faster in another way, and its molecules may never have been made. Each is taken as a monomer, though some, such as BH3 and many of Al's, dimerise. Formulas show which atoms are joined, and no multiple bonds.", "method": {"program": "PySCF 2.15.1, in Gaussian basis sets with density fitting. Elements beyond Kr have scalar-relativistic core potentials, and lighter ones no relativity.", "search": "The learned potential OrbMol-v2 searched each molecule's shapes, conformers and spins. It sought the path from random guesses with the bonds half made, and by drawing the free molecules together, and followed each saddle down on both sides. Isomers of one complex are taken to interconvert freely.", "structures": "The lowest few forms of each molecule and the lowest path's saddles were relaxed in ωB97X-D3(BJ), in def2-TZVP with def2-SVP on C and H. So were that path's intermediates, and the reactants' complex and the deepest one where the potential binds them by over 34 kJ/mol, in one whole spin. That functional also gave the harmonic vibrations (by finite differences), the dipoles, the Mayer bond orders and the Hirshfeld charges, whose free atoms are spherical, spin-restricted Hartree–Fock ones.", "energies": "Single points on those structures in def2-TZVPD, with no counterpoise correction. ωB97M-V is the main method, and each molecule has the spin that is lowest in it. Open shells are unrestricted, and so is a singlet saddle, pair's complex or molecule with a partly filled d shell, where ωB97X-D3(BJ) finds that lower. Those states were tested for stability only in that functional, from which the others start. The d⁰ molecules of Cr, Ru and Os were tested too, unless a doubt says otherwise, but are taken as open shells only where all four functionals prefer that by 8 kJ/mol or more, since exact exchange favours it. Other singlet molecules are restricted and untested. r²SCAN has no exact exchange, and usually puts barriers too low. Spin–orbit coupling is left out, but for the levels of free O, OH and halogen atoms, which are from separate first-order PBE0 runs in our DFT code.", "CCSD(T)": "On restricted Hartree–Fock orbitals with a frozen core, in def2-TZVPP, plus MP2's change on going to def2-QZVPP. It isn't extrapolated to a complete basis. Transition metals' outer s and p shells, and the d shells of Ga to Br and In to I, are correlated in these valence bases with no counterpoise correction, which overbinds their saddles and complexes (by up to 26 kJ/mol, or 39%, in a few tests in MP2).", "thermal_terms": "Ideal gases at 1 bar, of rigid rotors with unscaled harmonic vibrations, each in one conformer. The entropy of modes under about 100 cm⁻¹ is damped by Grimme's formula. All the methods share these terms.", "rates": "Transition-state theory from the free reactants over each saddle, with Eckart's tunnelling. That is in series with their meeting, as hard spheres 5 Å across, and with the products' parting, by detailed balance with such a meeting (or for a single product, with its falling apart at kT/h). They're forward rates, in the limit of high pressure, with any complex in a steady state. An error of 10 kJ/mol changes one eightfold at 300 °C. The shared entropies' error can be tenfold too, and isn't in the spread."}, "known_errors": ["Against measurements on small molecules, ωB97M-V missed three of our five marks. Its reaction enthalpies are off by 7 kJ/mol on average (8%) in 27 cases with no transition metal, which passed, and by 20 (24%) in 14 with one, which missed. Its 16 rates of abstraction are off threefold on average, which passed. Its 12 other rates are off twentyfold, and their changes between like cases by 106%, which missed. The worst are its only two of transition metals: Ti(NMe2)4 with NH3 is ten million times too slow, for no known reason, and Fe(CO)4 with H2, which changes spin, 20,000 times too fast. Its 20 activation energies are off by 7 kJ/mol (42%), which missed. In that order CCSD(T), which lacks that Ti case, is off by 6%, 16%, elevenfold, eightfold and 21%. Four more cases have no calculated rate. Nearly all the rates are of silanes and germanes, and none is of Mo, W, Ru, Rh or Ir, nor of an exchange between centres, a silylation, an addition to an oxo or a transfer of O.", "In 47 random cases with a rate, most of them small, a separate search from other random starts gave one over ten times higher in 1 (2%), by 300,000 times, and over ten times lower in 2.", "DFT refines only the potential's lowest saddle for a stage, unless that fails. "], "molecules": {"ScCl3": {"spin": "singlet", "reacting_bonds": ["Sc–Cl 2.27 Å, order 1.09"], "charges_e": ["Sc +0.70"], "dipole_D": 0.01, "symmetry_number": 6}, "SiH2": {"spin": "singlet", "dipole_D": 0.27, "symmetry_number": 2}, "Sc(SiH2Cl)Cl2": {"spin": "singlet", "reacting_bonds": ["Sc–Si 2.62 Å, order 0.74", "Si–Cl 2.26 Å, order 0.71"], "charges_e": ["Sc +0.49", "Si +0.17"], "dipole_D": 2.47, "symmetry_number": 1}}, "the_parted_bond_in_the_product": "Sc–Cl 2.47 Å, order 0.55", "reaction_enthalpy_at_298_K_kJ_mol": {"ωB97M-V": -159.2, "PW6B95-D3(BJ)": -171.6, "PBE0-D3(BJ)": -180.0, "r²SCAN-D4": -181.9, "CCSD(T)": -159.8, "range": "22.7 kJ/mol, 13% of their mean size", "signs": "agree"}, "of_which_zero_point_kJ_mol": 14.6, "reaction_entropy_at_298_K_J_mol_K": -147.8, "ωB97M-V_reaction_free_energy_at_1_bar_kJ_mol": {"100 °C": -103.6, "200 °C": -88.3, "300 °C": -73.2, "400 °C": -58.1}, "paths": [{"whole_spin": "singlet", "tries": 64, "path": "The lowest found. A lower one may exist.", "stages": [{"no_barrier": "On the potential the free reactants can fall together into the product with no barrier. ωB97X-D3(BJ) single points at 24 places on that approach, from +0 to -207 kJ/mol over those molecules in their lowest spins, show none over 4 kJ/mol, though one between two of them wouldn't show, and that functional and basis tend to bind more than ωB97M-V does."}]}], "rates": {"no_saddle": "The methods enter only by the reaction's free energy, so their agreement says nothing of the rate's error.", "°C": [100, 200, 300, 400], "log10_rate_constant_cm3_per_molecule_and_s": {"hard spheres": [-9.4, -9.3, -9.3, -9.2]}, "ωB97M-V_log10_chance_per_collision": [0.0, 0.0, 0.0, 0.0], "ωB97M-V_limited_at_300_°C_by": "the reactants' meeting, so this is only a ceiling, and the need to line up can make the real rate far lower"}, "doubts": ["A single product has to lose its energy in collisions, so at a reactor's low pressure the rate can be far lower, or the product may fall apart in another way."], "notes_on_the_results": {"doubts": ["In the product the parted bond is only 0.20 Å longer than it was, so some of it remains, as a bridge or as in a σ complex."]}, "run_times": ["search over shapes, conformers and spins, with the learned potential OrbMol-v2, 3 runs (3 to 7 atoms): 12 to 27 s each on 4 vCPUs (AMD EPYC, Intel Xeon).", "ωB97X-D3(BJ) relaxations and vibrations, and single points in four functionals, in PySCF, 2 runs (4 to 7 atoms): 77 to 237 s each on 8 vCPUs (AMD EPYC).", "ωB97X-D3(BJ) relaxations and vibrations, and single points in four functionals, in PySCF (3 atoms): 13 s on 4 vCPUs (AMD EPYC).", "search for a reaction's path, with the learned potential OrbMol-v2 (7 atoms): 107 s on 16 vCPUs (AMD EPYC).", "ωB97X-D3(BJ) single points along a path, in PySCF (7 atoms): 136 s on 8 vCPUs (AMD EPYC).", "CCSD(T) in a triple-zeta basis, and MP2 in that and a quadruple-zeta one, in PySCF, 2 runs (4 to 7 atoms): 182 to 529 s each on 8 vCPUs (AMD EPYC, Intel Xeon).", "CCSD(T) in a triple-zeta basis, and MP2 in that and a quadruple-zeta one, in PySCF (3 atoms): 7 s on 4 vCPUs (AMD EPYC)."]}